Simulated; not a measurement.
{"series": "Pairs of N on a site of O with a defect on a site of Al in α-Al2O3, at the charge +1", "what_changes": "the partner", "about": "These values are gathered from the members' own records, and the series may have further members that aren't given here. A pair of members is compared in the methods that have both. The methods disagree on it if two put it in opposite orders, each by more than any stated margin, and it's otherwise too close to tell if one is within that margin. Signs are counted likewise. A percentage is null where the mean size is within the margin. Agreement between methods doesn't show that they're right.", "quantities": [{"quantity": "the relaxation volume with the Fermi level tied to the conduction band's edge, in Å³", "methods_and_checks": ["Plane-wave PAW DFT, from supercells' stresses, with each method on its own lattice. Against measurements, and as a share of their mean size, HSE06 missed the volumes of 12 dopants in Si, Ge, GaAs and diamond by 20% on average, the pressure shifts of 16 levels in Si, Ge, GaAs and InP by 19%, and the traceless dipoles of 6 defects in Si and diamond by 26%, with every clear sign right. Most of those levels' shifts are largely the band's own. No other host was checked, and so no oxide or nitride."], "members": [{"member": "Ga on a site of Al", "HSE06": 14.6, "DD-r²SCAN": 14.1, "r²SCAN": 14.5}, {"member": "Ge on a site of Al", "HSE06": 12.0, "DD-r²SCAN": 11.7, "r²SCAN": 11.9}, {"member": "Hf on a site of Al", "HSE06": 20.5, "DD-r²SCAN": 20.3, "r²SCAN": 20.2}, {"member": "Mg on a site of Al", "HSE06": 16.8, "DD-r²SCAN": 16.3, "r²SCAN": 16.5}, {"member": "Si on a site of Al", "HSE06": 7.9, "DD-r²SCAN": 7.7, "r²SCAN": 7.7}, {"member": "Y on a site of Al", "HSE06": 23.8, "DD-r²SCAN": 23.3, "r²SCAN": 23.7}, {"member": "Zr on a site of Al", "HSE06": 20.7, "DD-r²SCAN": 20.6, "r²SCAN": 20.6}], "agreement": {"margin": 0.7, "all methods": {"on_each_member's_sign": {"agree": 7, "disagree": 0}, "on_each_pair's_order": {"agree": 20, "disagree": 0, "too_close_to_tell": 1}}, "DD-r²SCAN against HSE06": {"on_each_member's_sign": {"agree": 7, "disagree": 0}, "on_each_pair's_order": {"agree": 20, "disagree": 0, "too_close_to_tell": 1}, "mean_difference": -0.329, "mean_absolute_difference_as_percent_of_the_mean_size": 2.0, "mean_absolute_difference_in_changes_between_members_as_percent_of_their_mean_size": 3.0}, "r²SCAN against HSE06": {"on_each_member's_sign": {"agree": 7, "disagree": 0}, "on_each_pair's_order": {"agree": 20, "disagree": 0, "too_close_to_tell": 1}, "mean_difference": -0.171, "mean_absolute_difference_as_percent_of_the_mean_size": 1.0, "mean_absolute_difference_in_changes_between_members_as_percent_of_their_mean_size": 1.5}}}]}